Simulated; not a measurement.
{"material": "P4/mmm TiAl(110) on Pmc2₁ InGaN₂(100) [wurtzite (11-20)]", "family": "metals on semiconductors and insulators", "design": {"substrate": "InGaN2", "film": "TiAl", "fit": 1}, "method": "One abrupt interface between two stoichiometric slabs in vacuum, at 0 K, with the film strained to the substrate. Indices are on the axes of each space group's standard setting. Each crystal was relaxed beforehand in r²SCAN+rVV10 in VASP. The learned potential PET-MAD ranked its faces and endings, and with D3 chose the arrangement, and but for magnetic metals and some other magnets set the film's thinning and inner displacements and each slab's far face, which DFT holds as they are. r²SCAN+rVV10 in our DFT code (PAW, 480 eV, dipole correction) relaxed up to 6 Å on each side of the interface, and the same atoms of each slab alone, for up to three pairs of endings. The values are those of the pair with the highest work of separation less the cost of its two cuts, which is the potential's less what the bare slabs gain in DFT. Band edges are those of the unstrained bulk crystals in HSE06, plus any spin–orbit shift from r²SCAN in VASP, lined up by the atoms' potentials in each slab's middle, and followed to the interface along any field there.", "check_against_measurements": {"summary": "The barriers were compared with published measurements on 249 pairs, whatever face was measured and with a pair's two barriers related by its measured gap, and were 0.45 eV off for electrons and 0.53 for holes (root mean square), with the largest misses on wide gaps. Their differences between two substrates under one metal beat predicting none, though for electrons only narrowly without the gaps of over 5 eV, but those between two metals on one substrate didn't: they were 0.44 eV off against 0.38, though 70% of those measured at 0.2 eV or more had the right sign. The works were compared with those of 62 pairs, mostly from liquid drops on ceramics or glass and then raised by 28% (the median by which the solid metals' calculated surface energies exceed their liquids' measured surface tensions), and were 0.76 J/m² too high on average, most of all on nitrides, SiC and diamond, and their differences were worse than predicting none (1.04 against 0.54 J/m²). The dipole is unchecked. Where two metals' barriers were calculated to differ by 0.65 eV or more, the measured difference was typically a third of that, so a ranking of metals is the calculation's, and may not hold in real contacts. The 25 electron barriers that were calculated at 0.6 eV or less, with 1.5 eV or more for holes, were 0.5 eV too low on average. About a fifth of the library was added after this comparison: most of its magnets, ordered alloys and semimetals, every crystal of over 24 atoms, and those with Pr, Nd or a noble gas. Eleven electron barriers with those metals, seven of them Cr's, were then 0.77 eV off, or 0.43 without Cr on BN, which was 2.2 eV too low. Three more were stopped unfinished.", "properties": {"electron barrier": {"bar": "missed, with an error in a change of substrate of 0.63 eV, against a bar of 0.40 and 1.31 for predicting no change", "least_change_taken_as_resolved": "0.65 eV"}, "hole barrier": {"bar": "missed, with an error in a change of substrate of 0.80 eV, against a bar of 0.40 and 1.71 for predicting no change", "least_change_taken_as_resolved": "0.8 eV"}}, "failed": {"a barrier's change between two metals on one substrate": "an error of 0.44 eV, against a bar of 0.40 and 0.38 for predicting no change", "work of separation": "an error in a change of 1.04 J/m², against a bar of 0.45 and 0.54 for predicting no change"}}, "known_limit": "Against measurements of liquid metals on crystals with a gap, this method's works of separation did worse than predicting no change. They are those of ideal, clean faces, and can be many times the measured ones, above all on diamond, SiC and nitrides.", "warnings": ["Under this face, InGaN₂'s ordered cell has planes with unlike shares of In and Ga, where a random alloy's are alike. So its bare levels and the values belong to this ordering and ending, and needn't be the alloy's.", "InGaN₂ is a small ordered cell, which stands for a crystal whose mixed atoms are usually disordered. Its gap and band edges may differ from a random one's by a few tenths of an eV.", "Nothing tests how far the two crystals would react in time, or whether this interface could be grown. Other faces, endings or oxygen contents can give very different values."], "caution": "Some of these results are doubtful; see the notes after them.", "substrate": {"formula": "InGaN2", "space_group": "Pmc2_1", "lattice_lengths_A": [3.341, 5.848, 5.45], "face": "(100)", "cells_in_the_ending": 1, "outer_planes_before_relaxing": "In₂N₂, Ga₂N₂ at 1.7 Å", "on_the_relaxed_bare_face": "each element's outermost atom lies at a depth of 0.0 Å for N, 0.1 Å for In and 1.6 Å for Ga", "hse06_gap_eV": 1.59, "r2scan_rvv10_gap_without_spin_orbit_coupling_eV": 0.82, "spin_orbit_coupling_included": true, "bare_ionisation_energy_eV": 5.53, "bare_electron_affinity_eV": 3.94}, "film": {"formula": "TiAl", "space_group": "P4/mmm", "lattice_lengths_A": [2.806, 2.806, 4.061], "face": "(110)", "cells_in_the_ending": 1, "outer_planes_before_relaxing": "TiAl, TiAl at 2.0 Å", "on_the_relaxed_bare_face": "each element's outermost atom lies at a depth of 0.0 Å for Al and 0.0 Å for Ti", "note": "The lattice lengths are the unstrained crystal's, and the bare levels the strained film's.", "bare_work_function_eV": 4.22}, "fit": "2 cells of TiAl(110) on 1 of InGaN₂(100), with [1-11] along [001], in 31.9 Å² and 80 atoms; the film is strained by +3.2% and −4.2% in the plane and +0.6% along its normal", "values": {"electron_barrier_eV": -0.34, "hole_barrier_eV": 1.93, "work_of_separation_J_per_m2": 3.39, "shortest_distance_across_A": 1.94, "interface_dipole_eV": 0.63}, "standard_errors": {"electron_barrier_eV": 0.34, "hole_barrier_eV": 0.34, "interface_dipole_eV": 0.34}, "definitions": {"electron_barrier_eV": "The substrate's conduction edge less the Fermi level.", "hole_barrier_eV": "The Fermi level less the substrate's valence edge.", "work_of_separation_J_per_m2": "The energy to part the interface into two relaxed slabs, with the film still strained.", "shortest_distance_across_A": "The shortest distance between an atom of the substrate and one of the film.", "interface_dipole_eV": "How far joining raises the film's levels against the substrate's, from where a common vacuum level puts them.", "standard_errors": "Rough allowances for tied endings, a field in a slab, charge in r²SCAN's bands or a semimetal's gap on the k-mesh. They aren't statistical, and leave out the method's own error."}, "search": ["the learned potential PET-MAD, with D3's dispersion, relaxed 32 placings of 2 pairs of endings, and has a work of separation of 3.39 J/m² for this one", "InGaN₂ ends, before relaxing and in one cell of its face, in In₂N₂, Ga₂N₂ at 1.7 Å", "TiAl ends, before relaxing and in one cell of its face, in TiAl, TiAl at 2.0 Å", "InGaN₂'s indices are on its ordered cell's axes, and its (100) is the (11-20) face of its parent wurtzite", "TiAl's (110) is (100) on the fcc-like axes that are often used for it"], "other_endings": ["in the same DFT with InGaN₂ ending in Ga₂N₂, In₂N₂ at 1.7 Å, which ranks 0.31 J/m² behind: electron barrier −0.31 eV, hole barrier 1.90 eV, dipole −0.58 eV and work of separation 3.09 J/m², with a bare ionisation energy of 6.71 eV for InGaN₂ and Ti–N nearest across (its joined cell's furthest atom, of Ti, moved 0.29 Å; less sure, for charge in r²SCAN's own bands and a negative barrier)"], "bonding": "shortest distance across 1.94 Å (Ti–N, the film's atom first); contacts within 1.17 times their covalent radii and 0.7 Å of both atoms' shortest: Ti–N 6.3 per nm² at 1.94–1.95 Å, Al–In 6.3 per nm² at 2.57–2.58 Å", "structure": {"cell_A": [[5.45, 0.0, 0.0], [0.0, 5.848, 0.0], [0.0, 0.0, 48.0]], "symbols": "Ga Ga N N In In N N Ga Ga N N In In N N Ga Ga N N In In N N Ga Ga N N In In N N Ga Ga N N In In N N Ga Ga N N In In N N Ga Ga N N In In N N Ti Al Ti Al Ti Al Ti Al Ti Al Ti Al Ti Al Ti Al Ti Al Ti Al Ti Al Ti Al", "substrate_atoms": 56, "positions_from_the_learned_potential_A": [[2.82, 3.64, 7.32], [0.09, 2.21, 7.32], [4.62, 3.78, 6.99], [1.89, 2.07, 7.0], [5.43, 4.88, 8.63], [2.7, 0.97, 8.63], [2.15, 4.76, 8.74], [4.87, 1.09, 8.74], [2.74, 3.85, 10.41], [0.01, 2.0, 10.41], [4.68, 3.78, 10.36], [1.96, 2.07, 10.36], [0.0, 4.84, 12.05], [2.73, 1.01, 12.05], [2.17, 4.77, 12.05], [4.9, 1.08, 12.05], [2.73, 3.86, 13.72], [0.01, 1.99, 13.72], [4.68, 3.76, 13.72], [1.95, 2.09, 13.72], [0.0, 4.84, 15.39], [2.73, 1.01, 15.39], [2.17, 4.77, 15.39], [4.9, 1.08, 15.39], [2.73, 3.86, 17.06], [0.01, 1.99, 17.06], [4.68, 3.76, 17.06], [1.95, 2.09, 17.06], [0.0, 4.84, 18.73], [2.73, 1.01, 18.73], [2.17, 4.77, 18.73], [4.9, 1.08, 18.73], [2.73, 3.86, 20.4], [0.01, 1.99, 20.4], [4.68, 3.76, 20.4], [1.95, 2.09, 20.4], [0.0, 4.84, 22.07], [2.73, 1.01, 22.07], [2.17, 4.77, 22.07], [4.9, 1.08, 22.07], [2.73, 3.86, 23.74], [0.01, 1.99, 23.74], [4.68, 3.76, 23.74], [1.95, 2.09, 23.74], [0.0, 4.85, 25.39], [2.72, 1.0, 25.39], [2.17, 4.77, 25.41], [4.89, 1.08, 25.41], [2.72, 3.86, 27.05], [5.44, 1.99, 27.05], [4.67, 3.77, 27.08], [1.94, 2.08, 27.08], [5.35, 4.76, 28.81], [2.62, 1.09, 28.81], [2.17, 4.73, 28.72], [4.88, 1.11, 28.72], [0.83, 2.88, 41.01], [0.83, 5.8, 41.0], [2.2, 4.34, 39.02], [2.2, 1.42, 39.06], [0.84, 2.88, 37.04], [3.56, 2.88, 37.04], [2.2, 4.35, 35.09], [2.2, 1.42, 35.05], [0.83, 2.88, 33.12], [3.55, 2.87, 33.06], [2.19, 4.43, 30.63], [2.18, 1.5, 31.32], [3.55, 5.8, 41.01], [3.56, 2.88, 41.0], [4.92, 1.42, 39.02], [4.92, 4.34, 39.06], [3.56, 5.8, 37.04], [0.84, 5.81, 37.04], [4.92, 1.41, 35.09], [4.92, 4.34, 35.05], [3.56, 5.8, 33.09], [0.83, 5.8, 33.01], [4.92, 1.35, 30.64], [4.9, 4.27, 31.31]], "relaxed_positions_A": [[2.82, 3.64, 7.32], [0.09, 2.21, 7.32], [4.62, 3.78, 6.99], [1.89, 2.07, 7.0], [5.43, 4.88, 8.63], [2.7, 0.97, 8.63], [2.15, 4.76, 8.74], [4.87, 1.09, 8.74], [2.74, 3.85, 10.41], [0.01, 2.0, 10.41], [4.68, 3.78, 10.36], [1.96, 2.07, 10.36], [0.0, 4.84, 12.05], [2.73, 1.01, 12.05], [2.17, 4.77, 12.05], [4.9, 1.08, 12.05], [2.73, 3.86, 13.72], [0.01, 1.99, 13.72], [4.68, 3.76, 13.72], [1.95, 2.09, 13.72], [0.0, 4.84, 15.39], [2.73, 1.01, 15.39], [2.17, 4.77, 15.39], [4.9, 1.08, 15.39], [2.73, 3.86, 17.06], [0.01, 1.99, 17.06], [4.68, 3.76, 17.06], [1.95, 2.09, 17.06], [0.0, 4.84, 18.73], [2.73, 1.01, 18.73], [2.17, 4.77, 18.73], [4.9, 1.08, 18.73], [2.73, 3.86, 20.4], [0.01, 1.99, 20.4], [4.68, 3.76, 20.4], [1.95, 2.09, 20.4], [0.0, 4.84, 22.07], [2.73, 1.01, 22.07], [2.17, 4.77, 22.07], [4.9, 1.08, 22.07], [2.73, 3.86, 23.74], [0.01, 1.99, 23.74], [4.68, 3.76, 23.74], [1.95, 2.09, 23.74], [-0.0, 4.84, 25.41], [2.72, 1.0, 25.41], [2.17, 4.77, 25.4], [4.89, 1.08, 25.39], [2.72, 3.86, 27.05], [5.43, 1.99, 27.05], [4.66, 3.77, 27.08], [1.93, 2.08, 27.07], [5.35, 4.77, 28.81], [2.61, 1.1, 28.82], [2.18, 4.74, 28.7], [4.87, 1.1, 28.69], [0.83, 2.88, 41.05], [0.83, 5.81, 41.04], [2.2, 4.34, 39.06], [2.2, 1.42, 39.1], [0.84, 2.88, 37.08], [3.56, 2.88, 37.09], [2.19, 4.36, 35.12], [2.2, 1.42, 35.08], [0.84, 2.89, 33.15], [3.56, 2.88, 33.09], [2.19, 4.47, 30.62], [2.19, 1.52, 31.31], [3.55, 5.81, 41.05], [3.56, 2.88, 41.04], [4.92, 1.42, 39.06], [4.92, 4.35, 39.1], [3.56, 5.8, 37.08], [0.84, 5.81, 37.09], [4.93, 1.4, 35.12], [4.92, 4.34, 35.08], [3.56, 5.81, 33.11], [0.84, 5.8, 33.03], [4.94, 1.32, 30.63], [4.91, 4.25, 31.3]], "largest_force_eV_per_A": 0.017}, "notes_on_the_results": {"warnings": ["The Fermi level has reached r²SCAN's own conduction band, whose carriers hold it back, so the barriers are less sure. The edges are read just behind the relaxed atoms.", "A negative barrier's size isn't reliable, since the edges were corrected after the charge had settled, and the k-mesh misses the band's extremum. It means that there is little or no barrier, and that the other is about the gap."]}, "run_times": ["structure search with the learned potential PET-MAD and D3 (80 atoms): 124 s on 16 vCPUs (Intel Xeon).", "r²SCAN+rVV10 potentials and edges of a bulk crystal in our DFT code (8 atoms): 4 s on 16 vCPUs (AMD EPYC).", "HSE06 band edges of a bulk crystal in our DFT code (8 atoms): 22 s on 16 vCPUs (AMD EPYC).", "r²SCAN+rVV10 relaxation of a slab in our DFT code, 5 runs (24 to 80 atoms): 39 to 213 s each on 16 vCPUs (AMD EPYC, Intel Xeon).", "r²SCAN+rVV10 single point of a slab in our DFT code, 5 runs (24 to 80 atoms): 25 to 104 s each on 16 vCPUs (AMD EPYC)."]}